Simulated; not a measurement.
{"series": "Competing phases: a (110) superlattice of perovskite BaTiO₃ and BaSnO₃, stress-free", "what_changes": "the number of planes of each", "about": "These values are gathered from the members' own records, and the series may have further members that aren't given here. A pair of members is compared in the methods that have both. The methods disagree on it if two put it in opposite orders, each by more than any stated margin, and it's otherwise too close to tell if one is within that margin. Signs are counted likewise. A percentage is null where the mean size is within the margin. Agreement between methods doesn't show that they're right.", "quantities": [{"quantity": "its energy over the compounds into which it could split, in meV per formula unit", "methods_and_checks": ["DFT in VASP at 0 K, in small ordered cells, from structures that the learned potential PET-MAD proposed. Each functional has its own relaxations, but for HSE06, which is on the r²SCAN+rVV10 structures. For such cells it has no check against measurements."], "members": [{"member": "3 and 1", "r²SCAN+rVV10": 0.6, "PBEsol": -0.1, "LDA": 0.7, "HSE06": 0.8}, {"member": "1 and 1", "r²SCAN+rVV10": -19.0, "PBEsol": -22.2, "LDA": -19.9, "HSE06": -18.2}, {"member": "2 and 2", "r²SCAN+rVV10": 0.7, "PBEsol": 0.3, "LDA": 2.0, "HSE06": 1.1}], "agreement": {"margin": 1.5, "all methods": {"on_each_member's_sign": {"agree": 1, "disagree": 0, "too_close_to_tell": 2}, "on_each_pair's_order": {"agree": 2, "disagree": 0, "too_close_to_tell": 1}}, "PBEsol against r²SCAN+rVV10": {"on_each_member's_sign": {"agree": 1, "disagree": 0, "too_close_to_tell": 2}, "on_each_pair's_order": {"agree": 2, "disagree": 0, "too_close_to_tell": 1}, "mean_difference": -1.43, "mean_absolute_difference_as_percent_of_the_mean_size": 21.2, "mean_absolute_difference_in_changes_between_members_as_percent_of_their_mean_size": 14.2}, "LDA against r²SCAN+rVV10": {"on_each_member's_sign": {"agree": 1, "disagree": 0, "too_close_to_tell": 2}, "on_each_pair's_order": {"agree": 2, "disagree": 0, "too_close_to_tell": 1}, "mean_difference": 0.167, "mean_absolute_difference_as_percent_of_the_mean_size": 11.3, "mean_absolute_difference_in_changes_between_members_as_percent_of_their_mean_size": 11.2}, "HSE06 against r²SCAN+rVV10": {"on_each_member's_sign": {"agree": 1, "disagree": 0, "too_close_to_tell": 2}, "on_each_pair's_order": {"agree": 2, "disagree": 0, "too_close_to_tell": 1}, "mean_difference": 0.467, "mean_absolute_difference_as_percent_of_the_mean_size": 6.9, "mean_absolute_difference_in_changes_between_members_as_percent_of_their_mean_size": 3.0}}}]}